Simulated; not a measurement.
{"material": "R-3m Bi(01-12) on P4₂/mnm CoF₂(100)", "family": "metals on semiconductors and insulators", "design": {"substrate": "CoF2", "film": "Bi", "fit": 1}, "method": "One abrupt interface between two stoichiometric slabs in vacuum, at 0 K, with the film strained to the substrate. Indices are on the axes of each space group's standard setting. Each crystal was relaxed beforehand in r²SCAN+rVV10 in VASP. The learned potential PET-MAD ranked its faces and endings, and with D3 chose the arrangement, and but for magnetic metals and some other magnets set the film's thinning and inner displacements and each slab's far face, which DFT holds as they are. r²SCAN+rVV10 in our DFT code (PAW, 480 eV, dipole correction) relaxed up to 6 Å on each side of the interface, and the same atoms of each slab alone, for up to three pairs of endings. The values are those of the pair with the highest work of separation less the cost of its two cuts, which is the potential's less what the bare slabs gain in DFT. Band edges are those of the unstrained bulk crystals in HSE06, plus any spin–orbit shift from r²SCAN in VASP, lined up by the atoms' potentials in each slab's middle, and followed to the interface along any field there.", "check_against_measurements": {"summary": "The barriers were compared with published measurements on 249 pairs, whatever face was measured and with a pair's two barriers related by its measured gap, and were 0.45 eV off for electrons and 0.53 for holes (root mean square), with the largest misses on wide gaps. Their differences between two substrates under one metal beat predicting none, though for electrons only narrowly without the gaps of over 5 eV, but those between two metals on one substrate didn't: they were 0.44 eV off against 0.38, though 70% of those measured at 0.2 eV or more had the right sign. The works were compared with those of 62 pairs, mostly from liquid drops on ceramics or glass and then raised by 28% (the median by which the solid metals' calculated surface energies exceed their liquids' measured surface tensions), and were 0.76 J/m² too high on average, most of all on nitrides, SiC and diamond, and their differences were worse than predicting none (1.04 against 0.54 J/m²). The dipole is unchecked. Where two metals' barriers were calculated to differ by 0.65 eV or more, the measured difference was typically a third of that, so a ranking of metals is the calculation's, and may not hold in real contacts. The 25 electron barriers that were calculated at 0.6 eV or less, with 1.5 eV or more for holes, were 0.5 eV too low on average. About a fifth of the library was added after this comparison: most of its magnets, ordered alloys and semimetals, every crystal of over 24 atoms, and those with Pr, Nd or a noble gas. Eleven electron barriers with those metals, seven of them Cr's, were then 0.77 eV off, or 0.43 without Cr on BN, which was 2.2 eV too low. Three more were stopped unfinished.", "properties": {"electron barrier": {"bar": "missed, with an error in a change of substrate of 0.63 eV, against a bar of 0.40 and 1.31 for predicting no change", "least_change_taken_as_resolved": "0.65 eV"}, "hole barrier": {"bar": "missed, with an error in a change of substrate of 0.80 eV, against a bar of 0.40 and 1.71 for predicting no change", "least_change_taken_as_resolved": "0.8 eV"}}, "failed": {"a barrier's change between two metals on one substrate": "an error of 0.44 eV, against a bar of 0.40 and 0.38 for predicting no change", "work of separation": "an error in a change of 1.04 J/m², against a bar of 0.45 and 0.54 for predicting no change"}}, "known_limit": "Against measurements of liquid metals on crystals with a gap, this method's works of separation did worse than predicting no change. They are those of ideal, clean faces, and can be many times the measured ones, above all on diamond, SiC and nitrides.", "warnings": ["HSE06 can miss a magnet's gap by over 1 eV. It makes those of iron(III)'s and chromium(III)'s oxides too wide, and those of manganese(II)'s compounds too narrow.", "So thin a slab of Bi(01-12) tends to pair its four planes into two bilayers, and then lacks the bulk's interior.", "Nothing tests how far the two crystals would react in time, or whether this interface could be grown. Other faces, endings or oxygen contents can give very different values."], "caution": "Some of these results are doubtful; see the notes after them.", "substrate": {"formula": "CoF2", "space_group": "P4_2/mnm", "lattice_lengths_A": [4.632, 4.632, 3.179], "face": "(100)", "cells_in_the_ending": 1, "outer_planes_before_relaxing": "F, Co at 0.9 Å, F at 1.8 Å, F at 2.3 Å", "on_the_relaxed_bare_face": "each element's outermost atom lies at a depth of 0.0 Å for F and 1.0 Å for Co", "space_group_note": "The group is that without the spins. The cell was relaxed in a magnetic order of lower symmetry.", "hse06_gap_eV": 4.97, "r2scan_rvv10_gap_without_spin_orbit_coupling_eV": 1.71, "spin_orbit_coupling_included": false, "bare_ionisation_energy_eV": 8.06, "bare_electron_affinity_eV": 3.09}, "film": {"formula": "Bi", "space_group": "R-3m", "lattice_lengths_A": [4.524, 4.524, 12.052], "face": "(01-12)", "cells_in_the_ending": 1, "outer_planes_before_relaxing": "Bi₂, Bi₂ at 3.4 Å", "note": "The lattice lengths are the unstrained crystal's, and the bare levels the strained film's.", "bare_work_function_eV": 4.14}, "fit": "2 cells of Bi(01-12) on 3 of CoF₂(100), with [2-1-10] along [010], in 44.2 Å² and 88 atoms; the film is strained by +2.4% and −0.5% in the plane and −0.1% along its normal", "values": {"electron_barrier_eV": 1.73, "hole_barrier_eV": 3.23, "work_of_separation_J_per_m2": 0.31, "shortest_distance_across_A": 2.99, "interface_dipole_eV": -0.69}, "standard_errors": {"electron_barrier_eV": 0.12, "hole_barrier_eV": 0.12, "interface_dipole_eV": 0.12}, "definitions": {"electron_barrier_eV": "The substrate's conduction edge less the Fermi level.", "hole_barrier_eV": "The Fermi level less the substrate's valence edge.", "work_of_separation_J_per_m2": "The energy to part the interface into two relaxed slabs, with the film still strained.", "shortest_distance_across_A": "The shortest distance between an atom of the substrate and one of the film.", "interface_dipole_eV": "How far joining raises the film's levels against the substrate's, from where a common vacuum level puts them.", "standard_errors": "Rough allowances for tied endings, a field in a slab, charge in r²SCAN's bands or a semimetal's gap on the k-mesh. They aren't statistical, and leave out the method's own error."}, "search": ["the learned potential PET-MAD, with D3's dispersion, relaxed 32 placings, and has a work of separation of 0.49 J/m² for this one", "CoF₂ ends, before relaxing and in one cell of its face, in F, Co at 0.9 Å, F at 1.8 Å, F at 2.3 Å", "Bi ends, before relaxing and in one cell of its face, in Bi₂, Bi₂ at 3.4 Å", "the potential has no spin, and was given Zn in place of Co"], "other_endings": [], "bonding": "shortest distance across 2.99 Å (Bi–F, the film's atom first); contacts within 1.17 times their covalent radii and 0.7 Å of both atoms' shortest: none", "magnetism": ["bulk CoF₂ is antiferromagnetic, with 2.7 µB on Co, which came lowest from 7 collinear starts in VASP's r²SCAN before it was relaxed; longer and non-collinear orders weren't tried, and the real crystal's may differ", "in our DFT code's spheres, which differ from VASP's, its magnetic atoms nearest the interface have 2.5 µB on Co, against 2.5 µB on Co at the bare face; inside the slab they have 2.6 µB on Co", "CoF₂'s cells are counted as magnetic ones, and its slab's moments needn't cancel", "with spins started as in the bulk, the joined cell has 0.0 µB, and its parts 0.0"], "moments_of_the_structures_atoms_bohr_magnetons": [-0.09, -2.53, -0.01, 0.02, 2.58, 0.02, -0.02, -2.58, -0.02, 0.02, 2.58, 0.02, -0.02, -2.58, -0.02, 0.02, 2.58, 0.02, -0.02, -2.59, -0.02, 0.01, 2.53, 0.09, -0.09, -2.53, -0.01, 0.02, 2.58, 0.02, -0.02, -2.58, -0.02, 0.02, 2.58, 0.02, -0.02, -2.58, -0.02, 0.02, 2.58, 0.02, -0.02, -2.59, -0.02, 0.01, 2.53, 0.08, -0.09, -2.53, -0.01, 0.02, 2.58, 0.02, -0.02, -2.58, -0.02, 0.02, 2.58, 0.02, -0.02, -2.58, -0.02, 0.02, 2.58, 0.02, -0.02, -2.59, -0.02, 0.01, 2.53, 0.08, -0.0, 0.01, -0.0, 0.0, 0.0, 0.01, -0.0, 0.01, -0.0, 0.0, -0.0, 0.0, -0.0, 0.01, -0.0, 0.01], "structure": {"cell_A": [[0.0, 4.632, 0.0], [-9.537, 0.0, 0.0], [0.0, 0.0, 44.8]], "symbols": "F Co F F Co F F Co F F Co F F Co F F Co F F Co F F Co F F Co F F Co F F Co F F Co F F Co F F Co F F Co F F Co F F Co F F Co F F Co F F Co F F Co F F Co F F Co F F Co F Bi Bi Bi Bi Bi Bi Bi Bi Bi Bi Bi Bi Bi Bi Bi Bi", "substrate_atoms": 72, "positions_from_the_learned_potential_A": [[-6.36, 1.7, 7.05], [-4.77, 2.27, 8.01], [-6.36, 3.33, 8.89], [-4.77, 0.96, 9.51], [-6.36, 0.0, 10.39], [-4.77, 3.7, 11.29], [-6.36, 1.39, 11.82], [-4.77, 2.32, 12.73], [-6.36, 3.23, 13.64], [-4.77, 0.91, 14.13], [-6.36, 4.63, 15.04], [-4.77, 3.72, 15.95], [-6.36, 1.41, 16.45], [-4.77, 2.32, 17.36], [-6.36, 3.23, 18.27], [-4.77, 0.91, 18.76], [-6.36, 0.0, 19.67], [-4.77, 3.73, 20.63], [-6.36, 1.37, 21.16], [-4.77, 2.31, 21.99], [-6.36, 3.23, 22.97], [-4.77, 1.01, 23.52], [-6.35, 4.61, 24.35], [-4.76, 4.08, 25.43], [-3.18, 1.7, 7.05], [-1.59, 2.27, 8.01], [-3.18, 3.33, 8.89], [-1.59, 0.96, 9.51], [-3.18, 0.0, 10.39], [-1.59, 3.7, 11.29], [-3.18, 1.39, 11.82], [-1.59, 2.32, 12.73], [-3.18, 3.23, 13.64], [-1.59, 0.91, 14.13], [-3.18, 4.63, 15.04], [-1.59, 3.72, 15.95], [-3.18, 1.41, 16.45], [-1.59, 2.32, 17.36], [-3.18, 3.23, 18.27], [-1.59, 0.91, 18.76], [-3.18, 0.0, 19.67], [-1.59, 3.73, 20.63], [-3.18, 1.37, 21.16], [-1.59, 2.31, 22.0], [-3.18, 3.23, 22.96], [-1.59, 1.01, 23.54], [-3.19, 4.61, 24.34], [-1.6, 4.04, 25.4], [-0.0, 1.7, 7.05], [-7.95, 2.27, 8.01], [-0.0, 3.33, 8.89], [-7.95, 0.96, 9.51], [-0.0, 0.0, 10.39], [-7.95, 3.7, 11.29], [-9.54, 1.39, 11.82], [-7.95, 2.32, 12.73], [0.0, 3.23, 13.64], [-7.95, 0.91, 14.13], [0.0, 4.63, 15.04], [-7.95, 3.72, 15.95], [0.0, 1.41, 16.45], [-7.95, 2.32, 17.36], [0.0, 3.23, 18.27], [-7.95, 0.91, 18.76], [0.0, 0.0, 19.67], [-7.95, 3.73, 20.63], [-9.54, 1.37, 21.16], [-7.95, 2.31, 22.0], [-0.0, 3.23, 22.97], [-7.94, 1.0, 23.54], [-0.0, 4.61, 24.35], [-7.95, 4.05, 25.41], [-6.7, 4.05, 37.75], [-9.47, 1.74, 37.72], [-9.16, 1.72, 34.68], [-7.14, 4.03, 34.68], [-6.43, 4.06, 31.2], [-9.2, 1.74, 31.13], [-8.83, 1.76, 28.11], [-6.83, 4.07, 28.19], [-1.93, 4.05, 37.75], [-4.7, 1.74, 37.72], [-4.39, 1.72, 34.68], [-2.37, 4.03, 34.68], [-1.68, 4.06, 31.24], [-4.41, 1.74, 31.08], [-4.04, 1.75, 28.06], [-2.03, 4.06, 28.22]], "relaxed_positions_A": [[-6.36, 1.7, 7.05], [-4.77, 2.27, 8.01], [-6.36, 3.33, 8.89], [-4.77, 0.96, 9.51], [-6.36, 0.0, 10.39], [-4.77, 3.7, 11.29], [-6.36, 1.39, 11.82], [-4.77, 2.32, 12.73], [-6.36, 3.23, 13.64], [-4.77, 0.91, 14.13], [-6.36, 4.63, 15.04], [-4.77, 3.72, 15.95], [-6.36, 1.41, 16.45], [-4.77, 2.32, 17.36], [-6.36, 3.23, 18.27], [-4.77, 0.91, 18.76], [-6.36, 0.0, 19.67], [-4.77, 3.72, 20.59], [-6.36, 1.39, 21.12], [-4.77, 2.33, 22.02], [-6.36, 3.27, 22.9], [-4.77, 1.0, 23.52], [-6.36, 4.61, 24.39], [-4.78, 3.97, 25.36], [-3.18, 1.7, 7.05], [-1.59, 2.27, 8.01], [-3.18, 3.33, 8.89], [-1.59, 0.96, 9.51], [-3.18, 0.0, 10.39], [-1.59, 3.7, 11.29], [-3.18, 1.39, 11.82], [-1.59, 2.32, 12.73], [-3.18, 3.23, 13.64], [-1.59, 0.91, 14.13], [-3.18, 4.63, 15.04], [-1.59, 3.72, 15.95], [-3.18, 1.41, 16.45], [-1.59, 2.32, 17.36], [-3.18, 3.23, 18.27], [-1.59, 0.91, 18.76], [-3.18, 0.0, 19.67], [-1.59, 3.72, 20.59], [-3.18, 1.4, 21.12], [-1.59, 2.33, 22.02], [-3.18, 3.27, 22.92], [-1.59, 1.01, 23.52], [-3.19, 4.62, 24.41], [-1.59, 3.95, 25.34], [-0.0, 1.7, 7.05], [-7.95, 2.27, 8.01], [-0.0, 3.33, 8.89], [-7.95, 0.96, 9.51], [-0.0, 0.0, 10.39], [-7.95, 3.7, 11.29], [-9.54, 1.39, 11.82], [-7.95, 2.32, 12.73], [0.0, 3.23, 13.64], [-7.95, 0.91, 14.13], [0.0, 4.63, 15.04], [-7.95, 3.72, 15.95], [0.0, 1.41, 16.45], [-7.95, 2.32, 17.36], [0.0, 3.23, 18.27], [-7.95, 0.91, 18.76], [0.0, 0.0, 19.67], [-7.95, 3.72, 20.59], [-9.54, 1.39, 21.12], [-7.95, 2.33, 22.02], [-0.0, 3.27, 22.91], [-7.94, 1.0, 23.52], [0.0, 4.62, 24.4], [-7.95, 3.94, 25.33], [-6.6, 4.06, 37.66], [-9.37, 1.74, 37.63], [-9.06, 1.73, 34.59], [-7.04, 4.04, 34.59], [-6.45, 4.05, 31.27], [-9.21, 1.73, 31.04], [-8.84, 1.73, 27.97], [-6.85, 4.05, 28.25], [-1.83, 4.06, 37.66], [-4.6, 1.74, 37.63], [-4.29, 1.73, 34.59], [-2.27, 4.04, 34.59], [-1.69, 4.05, 31.31], [-4.42, 1.73, 31.01], [-4.04, 1.74, 27.94], [-2.05, 4.05, 28.29]], "largest_force_eV_per_A": 0.068}, "notes_on_the_results": {"warnings": ["CoF₂'s d shells can be filled in several ways of nearly equal energy, and no lower one was sought, in the bulk or in a slab. Its gap and the work are less sure for that.", "Bi has few states at its Fermi level, which its faces, strain or doping can therefore move, and it's calculated without spin–orbit coupling. On this k-mesh its slab shows a gap of 0.24 eV, within which that level is unsure, and the standard errors allow half of it."]}, "run_times": ["structure search with the learned potential PET-MAD and D3 (88 atoms): 159 s on 16 vCPUs (Intel Xeon).", "r²SCAN+rVV10 potentials and edges of a bulk crystal in our DFT code (6 atoms): 6 s on 16 vCPUs (AMD EPYC).", "HSE06 band edges of a bulk crystal in our DFT code (6 atoms): 8 s on 16 vCPUs (AMD EPYC).", "r²SCAN+rVV10 relaxation of a slab in our DFT code, 3 runs (16 to 88 atoms): 36 to 1,144 s each on 16 vCPUs (Intel Xeon).", "r²SCAN+rVV10 single point of a slab in our DFT code (88 atoms): 391 s on 60 vCPUs (AMD EPYC).", "r²SCAN+rVV10 single point of a slab in our DFT code, 2 runs (16 to 72 atoms): 24 to 546 s each on 16 vCPUs (AMD EPYC, Intel Xeon)."]}